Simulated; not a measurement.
{"formula": "NaOsO2F2", "space_group": "P2_1/c", "property": "magnetic ground state among collinear orders", "method": {"name": "r²SCAN", "program": "dft", "known_error": "On insulators without a U in our tests, it told rightly whether a magnet has a net moment or is an antiferromagnet in 124 of 135, missed measured ordered moments by 0.4 μB on average, and gave an order to 9 of 22 that really have none. Its competing phases and elements may have used any of our builds. Put on one zero, their energies agreed within 0.13 meV per atom in nine of ten, but about one magnetic run in fifty ended in another state."}, "notes": ["The moments are spins alone, and a site's is that within a sphere whose radius is about 0.4 of its atom's shortest bond. That holds only a third to three quarters of a 4d or 5d ion's spin.", "The values with spin–orbit coupling rest on a further run, with no atom moved and the spins started along c. All the others leave it out.", "With spin–orbit coupling a gap in r²SCAN is usually too narrow, so it needn't be nearer the real one than the gap without.", "The magnetic orders were compared without spin–orbit coupling, which is strong on Os, and can change which is lowest."], "caution": "Some of these results are doubtful; see the notes after them.", "structure": {"cell": {"a": 7.923, "b": 5.312, "c": 7.27, "beta": 100.98}, "sites": [["Na", "4e", 0.1393, 0.2092, 0.3895], ["Os", "4e", 0.3475, 0.7351, 0.2082], ["O", "4e", 0.3299, 0.6498, 0.9506], ["O", "4e", 0.4614, 0.0604, 0.7989], ["F", "4e", 0.1263, 0.543, 0.189], ["F", "4e", 0.1932, 0.0243, 0.1223]], "relaxed_in": "r²SCAN", "starting_structure": "a guess, made by putting other elements into another crystal's structure, and relaxing or resizing it with learned potentials"}, "values": {"magnetic_order": "antiferromagnetic", "kind_of_order_is_decided_in_this_method": true, "net_moment_μB_per_formula_unit": 0.0, "site_moments_μB": {"Os": [0.91, -0.91]}, "with_spin_orbit": {"sizes_of_spin_moments_μB": {"Os": 0.86}}, "without_it_on_the_same_k_points": {"sizes_of_spin_moments_μB": {"Os": 0.9}}, "list_of_orders": [{"order": "spins opposed in all of the Os–Os pairs at 3.56 Å, all at 3.62 Å, half at 6.27 Å and all at 6.30 Å", "energy_meV_per_magnetic_atom": -178}, {"order": "the ground state's order (spins opposed in all of the Os–Os pairs at 3.56 Å, all at 3.62 Å, all at 6.27 Å and none at 6.30 Å)", "energy_meV_per_magnetic_atom": -178}, {"order": "spins opposed in half of the Os–Os pairs at 3.56 Å, half at 3.62 Å, half at 6.27 Å and none at 6.30 Å (0.5 μB on Os)", "energy_meV_per_magnetic_atom": -16.1}, {"order": "spins opposed in half of the Os–Os pairs at 3.56 Å, half at 3.62 Å, half at 6.27 Å and all at 6.30 Å (0.5 μB on Os)", "energy_meV_per_magnetic_atom": -16.1}, {"order": "parallel spins (0.3 μB on Os)", "energy_meV_per_magnetic_atom": 0}]}, "ground_state": {"method": "r²SCAN", "program": "dft", "energy_above_hull_meV_per_atom": 0}, "notes_on_the_results": {"notes": ["By their coarse meshes of k-points, the list's energies can be several meV off.", "Spins are opposed in all of the Os–Os pairs at 3.56 Å and in all at 3.64 Å. The spins form alternating (101) layers, 2.4 Å apart. The pairs that O bridges at over 140° are Os–O–Os at 3.56 Å (145°) and 3.64 Å (146°), all opposed.", "This is the lowest state found from 17 collinear starts. The list's distances and energies, per Os, are from rougher runs with fewer k-points, on the structure relaxed from parallel spins. With the two compared states relaxed and with the full k-points, this state lies 189 meV per Os below parallel spins. The list leaves out further states, from −4.2 up. In the list, the states at −16.1 and 0 are metals.", "Without a U, the gap in r²SCAN of a compound with moments on an open d shell can be several times too narrow."]}}